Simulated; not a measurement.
{"material": "Pnnm CrB₄(100) on F-43m AlSb(110)", "family": "metals on semiconductors and insulators", "design": {"substrate": "AlSb", "film": "CrB4", "fit": 1}, "method": "One abrupt interface between two stoichiometric slabs in vacuum, at 0 K, with the film strained to the substrate. Indices are on the axes of each space group's standard setting. Each crystal was relaxed beforehand in r²SCAN+rVV10 in VASP. The learned potential PET-MAD ranked its faces and endings, and with D3 chose the arrangement, and but for magnetic metals and some other magnets set the film's thinning and inner displacements and each slab's far face, which DFT holds as they are. r²SCAN+rVV10 in our DFT code (PAW, 480 eV, dipole correction) relaxed up to 6 Å on each side of the interface, and the same atoms of each slab alone, for up to three pairs of endings. The values are those of the pair with the highest work of separation less the cost of its two cuts, which is the potential's less what the bare slabs gain in DFT. Band edges are those of the unstrained bulk crystals in HSE06, plus any spin–orbit shift from r²SCAN in VASP, lined up by the atoms' potentials in each slab's middle, and followed to the interface along any field there.", "check_against_measurements": {"summary": "The barriers were compared with published measurements on 249 pairs, whatever face was measured and with a pair's two barriers related by its measured gap, and were 0.45 eV off for electrons and 0.53 for holes (root mean square), with the largest misses on wide gaps. Their differences between two substrates under one metal beat predicting none, though for electrons only narrowly without the gaps of over 5 eV, but those between two metals on one substrate didn't: they were 0.44 eV off against 0.38, though 70% of those measured at 0.2 eV or more had the right sign. The works were compared with those of 62 pairs, mostly from liquid drops on ceramics or glass and then raised by 28% (the median by which the solid metals' calculated surface energies exceed their liquids' measured surface tensions), and were 0.76 J/m² too high on average, most of all on nitrides, SiC and diamond, and their differences were worse than predicting none (1.04 against 0.54 J/m²). The dipole is unchecked. Where two metals' barriers were calculated to differ by 0.65 eV or more, the measured difference was typically a third of that, so a ranking of metals is the calculation's, and may not hold in real contacts. The 25 electron barriers that were calculated at 0.6 eV or less, with 1.5 eV or more for holes, were 0.5 eV too low on average. About a fifth of the library was added after this comparison: most of its magnets, ordered alloys and semimetals, every crystal of over 24 atoms, and those with Pr, Nd or a noble gas. Eleven electron barriers with those metals, seven of them Cr's, were then 0.77 eV off, or 0.43 without Cr on BN, which was 2.2 eV too low. Three more were stopped unfinished.", "properties": {"electron barrier": {"bar": "missed, with an error in a change of substrate of 0.63 eV, against a bar of 0.40 and 1.31 for predicting no change", "least_change_taken_as_resolved": "0.65 eV"}, "hole barrier": {"bar": "missed, with an error in a change of substrate of 0.80 eV, against a bar of 0.40 and 1.71 for predicting no change", "least_change_taken_as_resolved": "0.8 eV"}}, "failed": {"a barrier's change between two metals on one substrate": "an error of 0.44 eV, against a bar of 0.40 and 0.38 for predicting no change", "work of separation": "an error in a change of 1.04 J/m², against a bar of 0.45 and 0.54 for predicting no change"}}, "known_limit": "Against measurements of liquid metals on crystals with a gap, this method's works of separation did worse than predicting no change. They are those of ideal, clean faces, and can be many times the measured ones, above all on diamond, SiC and nitrides. Our DFT code often warns that a k-mesh, which is shifted off Γ, lacks the crystal's symmetry. For 107 bulk crystals with that warning, the HSE06 gaps were within 0.1 eV of VASP's. Its effect on the slabs is untested.", "warnings": ["Nothing tests how far the two crystals would react in time, or whether this interface could be grown. Other faces, endings or oxygen contents can give very different values."], "caution": "Some of these results are doubtful; see the notes after them.", "substrate": {"formula": "AlSb", "space_group": "F-43m", "lattice_lengths_A": [6.165, 6.165, 6.165], "face": "(110)", "cells_in_the_ending": 1, "outer_planes_before_relaxing": "AlSb, AlSb at 2.2 Å", "on_the_relaxed_bare_face": "each element's outermost atom lies at a depth of 0.0 Å for Sb and 0.8 Å for Al", "hse06_gap_eV": 1.55, "r2scan_rvv10_gap_without_spin_orbit_coupling_eV": 1.45, "spin_orbit_coupling_included": true, "bare_ionisation_energy_eV": 5.07, "bare_electron_affinity_eV": 3.51}, "film": {"formula": "CrB4", "space_group": "Pnnm", "lattice_lengths_A": [4.706, 5.452, 2.845], "face": "(100)", "cells_in_the_ending": 1, "outer_planes_before_relaxing": "Cr, B₂ at 0.9 Å, B₂ at 1.4 Å, Cr at 2.4 Å", "on_the_relaxed_bare_face": "each element's outermost atom lies at a depth of 0.0 Å for Cr and 0.8 Å for B", "note": "The lattice lengths are the unstrained crystal's, and the bare levels the strained film's.", "bare_work_function_eV": 3.78}, "fit": "5 cells of CrB₄(100) on 3 of AlSb(110), with [01-1] along [001], in 80.6 Å² and 191 atoms; the film is strained by +4.4% and −0.4% in the plane and −0.7% along its normal", "values": {"electron_barrier_eV": 1.04, "hole_barrier_eV": 0.52, "work_of_separation_J_per_m2": 2.67, "shortest_distance_across_A": 2.18, "interface_dipole_eV": -0.76}, "standard_errors": {}, "definitions": {"electron_barrier_eV": "The substrate's conduction edge less the Fermi level.", "hole_barrier_eV": "The Fermi level less the substrate's valence edge.", "work_of_separation_J_per_m2": "The energy to part the interface into two relaxed slabs, with the film still strained.", "shortest_distance_across_A": "The shortest distance between an atom of the substrate and one of the film.", "interface_dipole_eV": "How far joining raises the film's levels against the substrate's, from where a common vacuum level puts them."}, "search": ["the learned potential PET-MAD, with D3's dispersion, relaxed 48 placings of 3 pairs of endings, and has a work of separation of 2.46 J/m² for this one", "AlSb ends, before relaxing and in one cell of its face, in AlSb, AlSb at 2.2 Å", "CrB₄ ends, before relaxing and in one cell of its face, in Cr, B₂ at 0.9 Å, B₂ at 1.4 Å, Cr at 2.4 Å"], "other_endings": ["in the same DFT with CrB₄ ending in B₂, B₂ at 0.7 Å, Cr at 1.6 Å, B₂ at 2.5 Å, which ranks 0.97 J/m² behind: electron barrier 1.20 eV, hole barrier 0.36 eV, dipole −0.10 eV and work of separation 1.68 J/m², with a bare work function of 4.61 eV for CrB₄ and B–Al nearest across (its joined cell's furthest atom, of Al, moved 2.47 Å; less sure, for a rearranged joined cell)", "in the same DFT with CrB₄ ending in B, B at 0.5 Å, Cr at 1.3 Å, B₂ at 2.2 Å (the cut goes through a plane of B₃, and leaves it partly filled, with B), which ranks 1.18 J/m² behind: electron barrier 0.90 eV, hole barrier 0.66 eV, dipole +0.27 eV and work of separation 1.44 J/m², with a bare work function of 4.68 eV for CrB₄ and B–Al nearest across (its joined cell's furthest atom, of Al, moved 1.39 Å; less sure, for a rearranged joined cell)"], "bonding": "shortest distance across 2.18 Å (B–Al, the film's atom first); contacts within 1.17 times their covalent radii and 0.7 Å of both atoms' shortest: B–Al 9.9 per nm² at 2.18–2.39 Å, B–Sb 2.5 per nm² at 2.43 Å, Cr–Sb 8.7 per nm² at 2.54–3.06 Å, Cr–Al 3.7 per nm² at 2.84–2.87 Å", "structure": {"cell_A": [[0.0, 6.165, 0.0], [-13.078, 0.0, 0.0], [0.0, 0.0, 48.0]], "symbols": "Al Sb Al Sb Al Sb Al Sb Al Sb Al Sb Al Sb Al Sb Al Sb Al Sb Al Sb Al Sb Al Sb Al Sb Al Sb Al Sb Al Sb Al Sb Al Sb Al Sb Al Sb Al Sb Al Sb Al Sb Al Sb Al Sb Al Sb Al Sb Al Sb Al Sb Al Sb Al Sb Al Sb B B B B Cr B B B B Cr B B B B Cr B B B B Cr B B B B Cr B B B B Cr B B B B Cr B B B B Cr B B B B Cr B B B B Cr B B B B Cr B B B B Cr B B B B Cr B B B B Cr B B B B Cr B B B B Cr B B B B Cr B B B B Cr B B B B Cr B B B B Cr B B B B Cr B B B B Cr B B B B Cr B B B B Cr B B B B Cr", "substrate_atoms": 66, "positions_from_the_learned_potential_A": [[-8.73, 0.49, 8.04], [-6.54, 1.73, 7.23], [-6.54, 3.06, 9.56], [-8.72, 4.61, 9.69], [-8.72, 0.02, 11.85], [-6.54, 1.57, 11.81], [-6.54, 3.08, 14.01], [-8.72, 4.62, 14.01], [-8.72, 0.0, 16.19], [-6.54, 1.54, 16.19], [-6.54, 3.08, 18.37], [-8.72, 4.62, 18.37], [-8.72, 0.0, 20.55], [-6.54, 1.54, 20.55], [-6.54, 3.08, 22.73], [-8.72, 4.62, 22.73], [-8.8, 6.13, 24.98], [-6.63, 1.47, 24.77], [-6.61, 3.15, 26.79], [-8.6, 4.84, 27.48], [-8.13, 2.41, 29.08], [-5.76, 1.1, 28.23], [-4.37, 0.49, 8.04], [-2.18, 1.73, 7.23], [-2.18, 3.06, 9.56], [-4.36, 4.61, 9.69], [-4.36, 0.02, 11.85], [-2.18, 1.57, 11.81], [-2.18, 3.08, 14.01], [-4.36, 4.62, 14.01], [-4.36, 0.0, 16.19], [-2.18, 1.54, 16.19], [-2.18, 3.08, 18.37], [-4.36, 4.62, 18.37], [-4.36, 0.0, 20.55], [-2.18, 1.54, 20.55], [-2.18, 3.08, 22.73], [-4.36, 4.62, 22.73], [-4.35, 0.06, 24.86], [-2.08, 1.46, 24.79], [-2.2, 3.06, 26.88], [-4.37, 4.52, 26.92], [-4.29, 4.61, 29.67], [-2.56, 0.93, 28.34], [-0.01, 0.49, 8.04], [-10.9, 1.73, 7.23], [-10.9, 3.06, 9.56], [-13.08, 4.61, 9.69], [-0.0, 0.02, 11.85], [-10.9, 1.57, 11.81], [-10.9, 3.08, 14.01], [-13.08, 4.62, 14.01], [0.0, 0.0, 16.19], [-10.9, 1.54, 16.19], [-10.9, 3.08, 18.37], [0.0, 4.62, 18.37], [-13.08, 0.0, 20.55], [-10.9, 1.54, 20.55], [-10.9, 3.08, 22.73], [-13.08, 4.62, 22.73], [-13.01, 6.05, 25.03], [-10.91, 1.57, 24.98], [-10.73, 3.26, 27.1], [-0.0, 4.46, 27.37], [-0.06, 0.31, 29.12], [-10.68, 1.31, 28.96], [-2.45, 1.15, 40.77], [-0.8, 4.19, 40.53], [-0.74, 0.96, 40.71], [-12.99, 5.64, 40.34], [-1.56, 2.56, 39.58], [-0.59, 0.7, 38.8], [-12.87, 5.35, 38.48], [-2.39, 1.02, 38.26], [-0.61, 3.81, 37.97], [-1.56, 5.62, 37.21], [-2.51, 1.27, 36.44], [-0.72, 4.04, 36.17], [-0.72, 0.96, 35.92], [-12.98, 5.59, 35.65], [-1.56, 2.54, 34.88], [-0.61, 0.74, 34.09], [-12.86, 5.35, 33.84], [-2.4, 1.05, 33.53], [-0.62, 3.83, 33.37], [-1.54, 5.58, 32.57], [-2.43, 1.16, 31.63], [-0.71, 4.0, 31.37], [-0.67, 0.88, 31.19], [-12.9, 5.47, 31.09], [-1.55, 2.48, 30.21], [-5.07, 6.08, 40.77], [-3.41, 2.96, 40.53], [-3.35, 5.89, 40.71], [-2.53, 4.4, 40.34], [-4.18, 1.32, 39.58], [-3.2, 5.64, 38.8], [-2.4, 4.12, 38.48], [-5.01, 5.95, 38.26], [-3.23, 2.58, 37.97], [-4.18, 4.39, 37.21], [-5.13, 0.04, 36.44], [-3.34, 2.81, 36.17], [-3.33, 5.89, 35.92], [-2.52, 4.35, 35.65], [-4.17, 1.3, 34.88], [-3.22, 5.67, 34.1], [-2.39, 4.12, 33.85], [-5.02, 5.98, 33.55], [-3.23, 2.6, 33.4], [-4.15, 4.36, 32.6], [-5.08, 6.11, 31.68], [-3.31, 2.75, 31.46], [-3.29, 5.82, 31.22], [-2.46, 4.25, 31.08], [-4.18, 1.28, 30.3], [-7.68, 4.85, 40.77], [-6.03, 1.73, 40.53], [-5.97, 4.66, 40.71], [-5.15, 3.17, 40.34], [-6.79, 0.09, 39.58], [-5.82, 4.4, 38.8], [-5.02, 2.88, 38.48], [-7.62, 4.72, 38.26], [-5.84, 1.34, 37.97], [-6.79, 3.15, 37.21], [-7.75, 4.97, 36.44], [-5.95, 1.57, 36.17], [-5.95, 4.66, 35.92], [-5.13, 3.12, 35.65], [-6.79, 0.07, 34.88], [-5.85, 4.44, 34.1], [-5.01, 2.89, 33.85], [-7.65, 4.77, 33.51], [-5.85, 1.37, 33.4], [-6.77, 3.14, 32.58], [-7.67, 4.82, 31.58], [-5.94, 1.53, 31.48], [-5.93, 4.58, 31.17], [-5.07, 3.02, 31.13], [-6.81, 0.08, 30.27], [-10.3, 3.62, 40.77], [-8.65, 0.49, 40.53], [-8.59, 3.43, 40.71], [-7.76, 1.94, 40.34], [-9.41, 5.02, 39.58], [-8.43, 3.17, 38.8], [-7.63, 1.65, 38.48], [-10.24, 3.49, 38.26], [-8.46, 0.11, 37.97], [-9.41, 1.92, 37.21], [-10.36, 3.74, 36.44], [-8.57, 0.34, 36.17], [-8.57, 3.42, 35.92], [-7.75, 1.89, 35.65], [-9.4, 5.0, 34.88], [-8.46, 3.23, 34.08], [-7.64, 1.67, 33.86], [-10.26, 3.54, 33.5], [-8.48, 0.15, 33.42], [-9.39, 1.9, 32.58], [-10.27, 3.62, 31.55], [-8.53, 0.25, 31.51], [-8.52, 3.33, 31.1], [-7.68, 1.76, 31.17], [-9.36, 5.01, 30.18], [-12.91, 2.38, 40.77], [-11.26, 5.43, 40.53], [-11.2, 2.19, 40.71], [-10.38, 0.71, 40.34], [-12.02, 3.79, 39.58], [-11.05, 1.94, 38.8], [-10.25, 0.42, 38.48], [-12.85, 2.25, 38.26], [-11.07, 5.04, 37.97], [-12.02, 0.69, 37.21], [-12.98, 2.51, 36.44], [-11.18, 5.27, 36.17], [-11.18, 2.19, 35.92], [-10.36, 0.66, 35.65], [-12.02, 3.77, 34.88], [-11.08, 1.99, 34.08], [-10.25, 0.44, 33.86], [-12.87, 2.29, 33.51], [-11.09, 5.08, 33.4], [-11.99, 0.66, 32.57], [-12.92, 2.4, 31.61], [-11.15, 5.18, 31.43], [-11.15, 2.13, 31.18], [-10.27, 0.49, 31.21], [-12.04, 3.73, 30.18]], "relaxed_positions_A": [[-8.73, 0.49, 8.04], [-6.54, 1.73, 7.23], [-6.54, 3.06, 9.56], [-8.72, 4.61, 9.69], [-8.72, 0.02, 11.85], [-6.54, 1.57, 11.81], [-6.54, 3.08, 14.01], [-8.72, 4.62, 14.01], [-8.72, 0.0, 16.19], [-6.54, 1.54, 16.19], [-6.54, 3.08, 18.37], [-8.72, 4.62, 18.37], [-8.72, 0.0, 20.55], [-6.54, 1.54, 20.55], [-6.54, 3.08, 22.73], [-8.72, 4.62, 22.73], [-8.8, 6.15, 24.98], [-6.63, 1.5, 24.8], [-6.68, 3.17, 26.86], [-8.67, 4.87, 27.46], [-8.07, 2.33, 29.2], [-5.78, 1.06, 28.23], [-4.37, 0.49, 8.04], [-2.18, 1.73, 7.23], [-2.18, 3.06, 9.56], [-4.36, 4.61, 9.69], [-4.36, 0.02, 11.85], [-2.18, 1.57, 11.81], [-2.18, 3.08, 14.01], [-4.36, 4.62, 14.01], [-4.36, 0.0, 16.19], [-2.18, 1.54, 16.19], [-2.18, 3.08, 18.37], [-4.36, 4.62, 18.37], [-4.36, 0.0, 20.55], [-2.18, 1.54, 20.55], [-2.18, 3.08, 22.73], [-4.36, 4.62, 22.73], [-4.39, 0.03, 24.9], [-2.12, 1.43, 24.75], [-2.19, 3.09, 26.78], [-4.4, 4.5, 26.96], [-4.33, 4.64, 29.72], [-2.54, 1.05, 28.35], [-0.01, 0.49, 8.04], [-10.9, 1.73, 7.23], [-10.9, 3.06, 9.56], [-13.08, 4.61, 9.69], [-0.0, 0.02, 11.85], [-10.9, 1.57, 11.81], [-10.9, 3.08, 14.01], [-13.08, 4.62, 14.01], [0.0, 0.0, 16.19], [-10.9, 1.54, 16.19], [-10.9, 3.08, 18.37], [0.0, 4.62, 18.37], [-13.08, 0.0, 20.55], [-10.9, 1.54, 20.55], [-10.9, 3.08, 22.73], [-13.08, 4.62, 22.73], [-13.0, 6.11, 24.98], [-10.91, 1.62, 24.98], [-10.78, 3.27, 27.14], [-0.02, 4.56, 27.27], [-0.1, 0.29, 29.21], [-10.68, 1.31, 29.02], [-2.43, 1.11, 40.86], [-0.78, 4.15, 40.62], [-0.72, 0.92, 40.8], [-12.98, 5.6, 40.42], [-1.54, 2.52, 39.67], [-0.57, 0.67, 38.88], [-12.85, 5.31, 38.56], [-2.37, 0.98, 38.34], [-0.59, 3.77, 38.06], [-1.54, 5.58, 37.3], [-2.5, 1.23, 36.52], [-0.7, 4.0, 36.26], [-0.7, 0.92, 36.0], [-12.96, 5.55, 35.74], [-1.54, 2.5, 34.96], [-0.58, 0.7, 34.16], [-12.85, 5.32, 33.9], [-2.38, 1.01, 33.6], [-0.6, 3.78, 33.41], [-1.53, 5.56, 32.64], [-2.44, 1.14, 31.73], [-0.69, 3.99, 31.42], [-0.67, 0.88, 31.29], [-12.89, 5.47, 31.16], [-1.57, 2.45, 30.32], [-5.05, 6.04, 40.86], [-3.4, 2.92, 40.62], [-3.34, 5.85, 40.8], [-2.51, 4.37, 40.42], [-4.16, 1.28, 39.67], [-3.18, 5.6, 38.88], [-2.38, 4.08, 38.56], [-4.99, 5.92, 38.34], [-3.21, 2.54, 38.06], [-4.16, 4.35, 37.3], [-5.11, 0.0, 36.52], [-3.32, 2.77, 36.26], [-3.32, 5.85, 36.0], [-2.5, 4.32, 35.74], [-4.15, 1.27, 34.96], [-3.2, 5.63, 34.18], [-2.38, 4.09, 33.91], [-5.0, 5.94, 33.63], [-3.22, 2.56, 33.45], [-4.14, 4.33, 32.68], [-5.08, 6.11, 31.79], [-3.29, 2.71, 31.56], [-3.29, 5.81, 31.29], [-2.46, 4.22, 31.16], [-4.18, 1.28, 30.35], [-7.66, 4.81, 40.86], [-6.01, 1.69, 40.62], [-5.95, 4.62, 40.8], [-5.13, 3.13, 40.42], [-6.77, 0.05, 39.67], [-5.8, 4.37, 38.88], [-5.0, 2.84, 38.56], [-7.6, 4.68, 38.34], [-5.82, 1.3, 38.06], [-6.77, 3.11, 37.3], [-7.73, 4.93, 36.52], [-5.93, 1.54, 36.26], [-5.93, 4.62, 36.0], [-5.11, 3.08, 35.74], [-6.77, 0.03, 34.96], [-5.82, 4.39, 34.17], [-5.0, 2.86, 33.92], [-7.63, 4.73, 33.58], [-5.82, 1.32, 33.44], [-6.76, 3.11, 32.65], [-7.68, 4.81, 31.64], [-5.91, 1.51, 31.56], [-5.92, 4.57, 31.28], [-5.05, 3.0, 31.2], [-6.74, 0.07, 30.36], [-10.28, 3.58, 40.86], [-8.63, 0.46, 40.62], [-8.57, 3.39, 40.8], [-7.74, 1.9, 40.42], [-9.39, 4.98, 39.67], [-8.41, 3.13, 38.88], [-7.62, 1.61, 38.56], [-10.22, 3.45, 38.34], [-8.44, 0.07, 38.06], [-9.39, 1.88, 37.3], [-10.34, 3.7, 36.52], [-8.55, 0.3, 36.26], [-8.55, 3.39, 36.0], [-7.73, 1.85, 35.74], [-9.39, 4.97, 34.96], [-8.44, 3.18, 34.15], [-7.62, 1.63, 33.92], [-10.23, 3.5, 33.57], [-8.46, 0.1, 33.45], [-9.38, 1.87, 32.65], [-10.28, 3.61, 31.63], [-8.51, 0.22, 31.54], [-8.52, 3.31, 31.19], [-7.66, 1.72, 31.25], [-9.37, 4.98, 30.23], [-12.9, 2.35, 40.86], [-11.24, 5.39, 40.62], [-11.18, 2.15, 40.8], [-10.36, 0.67, 40.42], [-12.01, 3.75, 39.67], [-11.03, 1.9, 38.88], [-10.23, 0.38, 38.56], [-12.83, 2.22, 38.34], [-11.05, 5.0, 38.06], [-12.0, 0.65, 37.3], [-12.96, 2.47, 36.52], [-11.17, 5.23, 36.26], [-11.16, 2.15, 36.0], [-10.34, 0.62, 35.74], [-12.0, 3.73, 34.96], [-11.05, 1.94, 34.15], [-10.24, 0.4, 33.92], [-12.85, 2.26, 33.59], [-11.07, 5.03, 33.43], [-11.98, 0.64, 32.65], [-12.92, 2.41, 31.7], [-11.14, 5.17, 31.48], [-11.16, 2.12, 31.26], [-10.25, 0.49, 31.26], [-12.02, 3.73, 30.25]], "largest_force_eV_per_A": 0.045}, "notes_on_the_results": {"warnings": ["The joined cell has rearranged, moving an atom of Al in AlSb by 2.4 Å, and another search could end elsewhere."]}, "run_times": ["structure search with the learned potential PET-MAD and D3 (191 atoms): 589 s on 16 vCPUs (AMD EPYC).", "r²SCAN+rVV10 potentials and edges of a bulk crystal in our DFT code (2 atoms): 8 s on 16 vCPUs (AMD EPYC).", "HSE06 band edges of a bulk crystal in our DFT code (2 atoms): 15 s on 16 vCPUs (AMD EPYC).", "r²SCAN+rVV10 relaxation of a slab in our DFT code, 7 runs (66 to 191 atoms): 39 to 1,001 s each on 16 vCPUs (AMD EPYC, Intel Xeon).", "r²SCAN+rVV10 single point of a slab in our DFT code, 7 runs (66 to 191 atoms): 73 to 753 s each on 16 vCPUs (AMD EPYC)."]}